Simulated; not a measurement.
{"title": "Zn (adatom) + In (top layer) → Zn (top layer) + In (adatom), on InP(110)", "sort": "incorporation of an adatom", "process": "epitaxy on InP from the vapour, or its doping, pretreatment or contamination", "equation": "Zn (adatom) + In (top layer) → Zn (top layer) + In (adatom)", "surface": "InP(110): unreconstructed, and the face of cleavage rather than the usual one of growth. It is clean.", "series": [{"series": "incorporation of an adatom, as the dopant changes (its sublattice: cation sites; crystal: InP; face: (110); cover: none)", "what_changes": "the dopant", "here": "Zn"}, {"series": "incorporation of an adatom, as the crystal changes (dopant: Zn; its sublattice: cation sites; face: (110); cover: none)", "what_changes": "the crystal", "here": "InP"}], "method": {"slab": "The slab has 5 atomic layers, and was built at the bulk's r²SCAN+rVV10 lattice constants. Its lowest layer is held, as is the underside's ending of H. The top's reconstruction and cover were chosen, and weren't tested against others. For this record DFT relaxed all but the 24 held atoms of the slab's 73 (In₃₀ZnP₃₀H₁₂), in a periodic cell of 12.49 by 11.77 Å at 90° (1.47 nm²) that is 22.5 Å high.", "dft": "Plane-wave PAW DFT in our DFT code, with a cutoff of 510 eV (around which the plane waves fade out), a 2×2 mesh of k-points shifted from Γ by 0.5 and 0.5 of a step, Gaussian smearing of 0.02 eV and a dipole correction. Structures were converged on r²SCAN+rVV10's own forces, to 0.03 eV/Å unless a doubt says otherwise, by our optimiser, in which a learned potential only chooses the next point. Each energy is then a single point with a search for lower electronic states, magnetic ones included. The values in HSE06-D3(BJ), rev-vdW-DF2, RPBE and ωB97M-V are such single points on r²SCAN+rVV10's structures, and not those methods' own minima or saddles. RPBE has no dispersion term, so can put a state that dispersion binds, as it does a large adsorbed molecule, far too high.", "search": "Where a state's sites or forms were searched, that was done with the potential PET-MAD (PET-MAD-S 1.6, learned from r²SCAN without spin), with D3(BJ) added. DFT relaxed the lowest few, and its lowest is given, passing over any that were seen to have split or swapped atoms. A lower form may exist."}, "known_errors": ["This sort of energy hasn't been checked against measurements.", "On our structures, mostly of non-metals, VASP's single points repeated 133 of r²SCAN+rVV10's barriers to 0.008 eV on average (1% of their mean size), and 159 reaction energies to 0.012 eV (1%). A finer k-mesh moved such values by under 0.01 eV on average (under 1%), and by 0.17 eV at most.", "Energies are electronic ones, extrapolated to no smearing, with no zero-point, thermal or entropy terms and no spin–orbit coupling. They hold for this slab and coverage, and the slab's size wasn't varied for this case."], "values": [{"quantity": "incorporation energy", "definition": "The change in energy as an adatom of Zn and one In atom of the top layer swap roles, which is negative where that is favoured. Each adatom is in the lowest place that was found near the site, other than those in which it enters the lattice, which can be lower. No path between the two was calculated.", "eV": {"r²SCAN+rVV10": -0.73, "HSE06-D3(BJ)": -0.66, "rev-vdW-DF2": -0.65, "RPBE": -0.64, "ωB97M-V": -0.56}, "agreement": "The slab's 4 methods with dispersion agree on the sign, and span 0.17 eV, or 23% of r²SCAN+rVV10's value. RPBE, without dispersion, has the same sign as r²SCAN+rVV10."}], "states": {"about": "All of these are r²SCAN+rVV10's, unless a key names another method. An atom's number is its place in the cell, and a bonded neighbour is any atom within about 1.3 times the sum of the covalent radii, which at a saddle can be a mere contact. A slab's gap and edges are those of the whole thin slab at its k-points, surface states and underside included, so they aren't the material's own. Those points omit Γ, so they can overstate even the slab's gap, and serve only to compare states. The dipole is the whole cell's, and is positive where its positive end is on top.", "each": [{"state": "Zn as an adatom", "formula": "In₃₀ZnP₃₀H₁₂", "forms_relaxed_by_dft": 2, "bonded_neighbours_Å": {"Zn73": "P11 2.44, In8 2.63", "In8": "P4 2.57, P5 2.58, P20 2.61, Zn73 2.63"}, "bader_charges_e": {"Zn73": 0.25, "In8": 0.76}, "gap_eV": {"r²SCAN+rVV10": 1.77, "HSE06-D3(BJ)": 2.12}, "band_edges_from_the_vacuum_eV": {"r²SCAN+rVV10": {"highest_filled": -5.3, "lowest_empty": -3.53}, "HSE06-D3(BJ)": {"highest_filled": -5.42, "lowest_empty": -3.3}}, "dipole_e_Å": 0.1, "positions_Å": "P4 2.16 4.25 16.04; P5 6.24 4.16 16.00; In8 4.23 5.75 15.78; P11 6.14 10.06 15.84; P20 4.15 7.20 13.61; Zn73 4.99 8.09 16.69"}, {"state": "Zn in the top layer, and the In atom that it displaced as an adatom nearby", "formula": "In₃₀ZnP₃₀H₁₂", "forms_relaxed_by_dft": 4, "bonded_neighbours_Å": {"In73": "P4 2.78, P5 2.78, In2 3.07", "Zn8": "P20 2.28, P4 2.34, P5 2.34"}, "bader_charges_e": {"In73": 0.55, "Zn8": 0.63}, "gap_eV": {"r²SCAN+rVV10": 1.6, "HSE06-D3(BJ)": 1.95}, "band_edges_from_the_vacuum_eV": {"r²SCAN+rVV10": {"highest_filled": -5.21, "lowest_empty": -3.61}, "HSE06-D3(BJ)": {"highest_filled": -5.36, "lowest_empty": -3.42}}, "dipole_e_Å": 0.2, "positions_Å": "In2 4.16 -0.37 15.52; P4 2.30 4.29 15.79; P5 6.02 4.29 15.79; Zn8 4.16 5.53 15.12; P20 4.16 7.30 13.68; In73 4.16 2.44 16.73"}]}, "run_times": ["relaxations with the learned potential PET-MAD and D3(BJ), 2 runs (73 atoms): 70 to 78 s each on 8 vCPUs (AMD EPYC, Intel Xeon).", "r²SCAN+rVV10 relaxation in our DFT code, with the learned potential PET-MAD choosing the steps, 6 runs (73 atoms): 53 to 113 s each on 16 vCPUs (AMD EPYC, Intel Xeon).", "r²SCAN+rVV10 single point in our DFT code, with a search for lower electronic states, 6 runs (73 atoms): 72 to 411 s each on 16 vCPUs (AMD EPYC, Intel Xeon).", "rev-vdW-DF2 single point in our DFT code, with a search for lower electronic states, 2 runs (73 atoms): 65 to 109 s each on 16 vCPUs (AMD EPYC, Intel Xeon).", "RPBE single point in our DFT code, with a search for lower electronic states, 2 runs (73 atoms): 44 to 59 s each on 16 vCPUs (AMD EPYC).", "HSE06-D3(BJ) single point in our DFT code, with a search for lower electronic states, 2 runs (73 atoms): 20 to 21 s each on one H100.", "ωB97M-V single point in our DFT code, with a search for lower electronic states, 2 runs (73 atoms): 49 to 51 s each on one H100."]}